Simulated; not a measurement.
{"property": "segregation of a dopant, solute or vacancy to a planar fault", "host": "InP", "host_structure": "zinc-blende", "fault": "intrinsic stacking fault on (1 1 1)", "guest": "Zr on a site of In, at a charge of +1", "series": ["Guests on sites of In at the intrinsic stacking fault on (1 1 1) in zinc-blende InP"], "definition": "A segregation energy is that of the cell with the guest at a site, less that with it at the reference, 13.3 Å from the fault's middle. A negative one means that the fault binds the guest. The cell has a uniform background of opposite charge, and no free carriers. The record is for this charge alone, which needn't be the stable one. The fault is polar: in r²SCAN an electron's potential energy steps by +0.033 eV across it, as the height rises towards the cation face. So a positive guest lies 0.033 eV higher anywhere below the fault, until free carriers screen the step. Its energies are shifted to count from the crystal on the other side, with the repeated cell's own field taken out. Every method takes r²SCAN's step, so they agree more than they otherwise would. ", "method": "r²SCAN in VASP 6.6.1, with plane waves and PAW, in a fixed periodic cell of 192 sites, in which the faults lie 27 Å apart and the guest 14.6 Å from its images. The learned potential PET-MAD, which knows no charge, relaxed 20 starts, with the guest or its neighbours pushed off each site. r²SCAN relaxed every atom, from each ideal site, shaken and without symmetry. It took the PAW files P, In and Zr_sv, and our own optimiser moved the atoms. Any Bader charges are critic2's, on VASP's grid, and any moments are within the PAW spheres. The plane waves had a cutoff of 350 eV, with Gaussian smearing of 0.01 eV, and energies are taken to zero width. The k-mesh was 2×2×1, shifted off Γ. Each final structure was run with and without spin, unless it had closed shells and a gap of over 0.4 eV, and the lower state kept. HSE06 and PBEsol repeated the main sites as single points on r²SCAN's structures, at 350 and 350 eV. The structures were scaled by 0.998 for PBEsol, which brings the pure host to that functional's own volume. HSE06 began from r²SCAN's spin, at the one k-point (¼, ¼, ¼) and with a coarser grid for the orbitals, and its energies add r²SCAN's change from those to its own mesh and grid. There is no spin–orbit coupling, and no vibration or temperature. Neighbours are listed out to 3.14 Å, or to 1.22 times the nearest one's distance if that is more. The clean fault's and the perfect crystal's values are from smaller cells, with their own meshes and cutoffs. VASP's warning BRMIX is harmless where it comes from starting a charged cell with neutral atoms' densities.", "known_errors": "No segregation energy has been checked against a measurement. Wider or longer cells moved ten guests' energies by 0.003 eV (3%) on average, and at most by 0.019. A search with about three times the starts, and harder shakes, changed one of 32 cases drawn at random by over 0.01 eV: an interstitial H, by 0.08. None of those guests had a lone pair. Any checks and tests that are quoted were made in another program, our DFT code, on like cells. On 33 cases in semiconductors, the two programs' segregation energies differed on average by 0.005 eV (2%) in r²SCAN and 0.004 (2%) in HSE06, and at most by 0.04 of 1.5 eV.", "segregation_energy_on_the_site_nearest_the_fault's_middle_eV": {"r2SCAN": -0.069, "HSE06": -0.067, "PBEsol": -0.077}, "agreement": "The methods agree on the sign. They span 0.01, or 14% of their mean size.", "sites": [{"height_ang": 0.43, "segregation_energy_eV": {"r2SCAN": -0.069, "HSE06": -0.067, "PBEsol": -0.077}, "r2SCAN": {"without_the_guest": {"stacking": "hexagonal", "neighbours_ang": "3 P at 2.576, 1 P at 2.581"}, "neighbours_ang": "1 P at 2.536, 3 P at 2.543", "move_off_the_site_ang": 0.03, "bader_charge_e": 1.9, "gap_on_a_mesh_that_misses_the_band_edges_eV": 1.45}}, {"height_ang": -3.01, "segregation_energy_eV": {"r2SCAN": -0.032, "HSE06": -0.029, "PBEsol": -0.041}, "r2SCAN": {"without_the_guest": {"stacking": "hexagonal", "neighbours_ang": "3 P at 2.576, 1 P at 2.581"}, "neighbours_ang": "1 P at 2.528, 3 P at 2.543", "move_off_the_site_ang": 0.01, "bader_charge_e": 1.9, "gap_on_a_mesh_that_misses_the_band_edges_eV": 1.45}}, {"height_ang": 3.87, "segregation_energy_eV": {"r2SCAN": -0.03}, "r2SCAN": {"without_the_guest": {"stacking": "cubic", "neighbours_ang": "4 P at 2.574"}, "neighbours_ang": "4 P at 2.541", "move_off_the_site_ang": 0.04, "bader_charge_e": 1.9, "gap_on_a_mesh_that_misses_the_band_edges_eV": 1.4}}, {"height_ang": 10.73, "segregation_energy_eV": {"r2SCAN": 0.0}, "r2SCAN": {"without_the_guest": {"stacking": "cubic", "neighbours_ang": "4 P at 2.575"}, "neighbours_ang": "4 P at 2.539", "move_off_the_site_ang": 0.0, "bader_charge_e": 1.9, "gap_on_a_mesh_that_misses_the_band_edges_eV": 1.38}}, {"height_ang": -13.32, "role": "the reference", "stands_at_eV": 0.032, "r2SCAN": {"without_the_guest": {"stacking": "cubic", "neighbours_ang": "4 P at 2.575"}, "neighbours_ang": "4 P at 2.539", "move_off_the_site_ang": 0.0, "bader_charge_e": 1.9, "gap_on_a_mesh_that_misses_the_band_edges_eV": 1.37}}], "clean_fault_r2SCAN": {"energy_mJ_per_m2": 17.8, "expansion_along_the_normal_ang": 0.016, "volume_for_each_site_ang3": 26.3}, "perfect_crystal_r2SCAN": {"space_group": "F-43m (216)", "unstrained_cell_to_which_the_indices_refer": {"a_ang": 5.946, "b_ang": 5.946, "c_ang": 5.946, "alpha": 90.0, "beta": 90.0, "gamma": 90.0}, "bulk_modulus_at_fixed_shape_and_sites_GPa": 70, "unstrained_gap_on_its_own_denser_mesh_eV": 0.94}, "structures_r2SCAN": {"about": "The atoms are those nearest the guest, in Å from it, with z along the fault's normal.", "cell_ang": [[12.614, -7.283, 0.0], [0.0, 14.566, 0.0], [0.0, 0.0, 27.482]], "at_a_height_of_0.43_ang": ["Zr 0.000 0.000 0.000", "P 0.000 0.000 2.536", "P 2.084 -1.203 -0.821", "P -2.085 -1.204 -0.820", "P 0.000 2.407 -0.821", "In -2.108 -1.217 -3.440", "In 0.001 2.435 -3.441", "In 2.109 -1.217 -3.440", "In 2.102 -3.672 0.041", "In -4.231 0.016 0.041", "In 2.130 3.656 0.040", "In 4.232 0.016 0.041", "In -2.130 3.657 0.040", "In -2.101 -3.674 0.041", "In -2.123 -1.225 3.467", "In 2.123 -1.225 3.466", "In 0.000 2.452 3.467", "P 0.000 0.000 -4.277"], "at_the_reference": ["Zr 0.000 0.000 0.000", "P 0.001 0.000 2.538", "P -2.074 1.197 -0.845", "P 2.075 1.197 -0.845", "P 0.000 -2.395 -0.845", "In -2.128 -3.652 0.014", "In -4.226 -0.017 0.014", "In -2.098 3.668 0.014", "In 2.099 3.669 0.014", "In 4.227 -0.017 0.014", "In 2.128 -3.652 0.014", "In 2.099 1.212 -3.464", "In 0.000 -2.424 -3.464", "In -2.099 1.212 -3.464", "In -2.125 -1.228 3.446", "In 0.001 2.454 3.446", "In 2.127 -1.227 3.446"]}, "run_times": ["r²SCAN relaxation of the perfect crystal, in VASP (2 atoms): 128 s on 16 vCPUs (AMD EPYC).", "r²SCAN relaxation of a fault, with single points of it and of the perfect crystal, in VASP, 2 runs (16 to 28 atoms): 157 to 460 s each on 32 vCPUs (AMD EPYC).", "a search of a guest's sites and forms on the learned potential PET-MAD (192 atoms): 115 s on 16 vCPUs (AMD EPYC).", "r²SCAN runs of the wide cell without a guest, in VASP, 2 runs (192 atoms): 559 to 2,124 s each on 32 vCPUs (AMD EPYC, Intel Xeon).", "r²SCAN relaxation and single point of a guest at one site, in VASP, 5 runs (192 atoms): 1,266 to 2,303 s each on 32 vCPUs (AMD EPYC, Intel Xeon).", "HSE06 single points on r²SCAN's structures, in VASP, 3 runs (192 atoms): 2,423 to 3,192 s each on 32 vCPUs (AMD EPYC).", "PBEsol search for the perfect crystal's volume, in VASP (2 atoms): 20 s on 16 vCPUs (AMD EPYC).", "PBEsol single points on r²SCAN's structures, in VASP, 3 runs (192 atoms): 225 to 289 s each on 32 vCPUs (AMD EPYC, Intel Xeon)."]}